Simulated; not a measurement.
{"formula": "Fr2AgBiF6", "space_group": "Fm-3m", "property": "orbital make-up of the electronic states", "method": {"name": "r²SCAN, with Löwdin's projections of the states", "program": "our DFT code", "known_error": "In our tests on 61 crystals, our DFT code and VASP agreed within 0.05 eV on a centre and 1 point on a share nine times in ten, but another choice of orbitals often changes a share by 10 to 60% of itself, and typically moves a centre by 0.1 eV, or by 0.3 for an early metal's d and 0.7 for a metal's p."}, "notes": ["Our DFT code projects the states on free atoms' orbitals, made orthogonal by Löwdin's method, and our own script averages over energy, so counts and shares are approximate.", "A shell's centre is the mean energy of the middle 80% of its filled states, over all its element's atoms, and its marks are the means around their 10% and 90% points. Its count includes its share of the bonds, so a formally empty shell has one too.", "What a shell has below the lowest energy that is counted, as in the 2s bands of N, O and F, is left out, so its count can be short.", "Energies are from the valence-band top, and states are counted down to −12 eV, or −17 for Bi 6s. A shell may have gaps between its marks, so its centre is a mean and needn't be a level. Weight in a distant band can pull a mark far out, and the centre too.", "The shares of the highest filled and the lowest empty state are means over any states that are degenerate with them. Those within 0.3 eV can differ, since a flatter band nearby can outweigh that state.", "These states are calculated without spin–orbit coupling, which would split Bi 6p.", "The remaining notes are on the crystal's structure and ground state.", "Nearly all the compounds of Fr from which the hull is built are copies of like elements' compounds, so a missing competing phase is likelier than usual.", "r²SCAN puts Cu's and Ag's filled d levels too high, so such a compound's gap is typically 1 to 2 eV too narrow, and can close.", "With spin–orbit coupling a gap in r²SCAN is usually too narrow, so it needn't be nearer the real one than the gap without."], "caution": "Some of these results are doubtful; see the notes after them.", "structure": {"cell": {"a": 9.422}, "sites": [["Fr", "8c", 0.25, 0.25, 0.25], ["Ag", "4a", 0, 0, 0], ["Bi", "4b", 0.5, 0.5, 0.5], ["F", "24e", 0.2597, 0, 0]], "relaxed_in": "r²SCAN", "starting_structure": "a guess, made by putting other elements into another crystal's structure, with its cell estimated from like compounds, by learned potentials and a fit to DFT's volumes"}, "values": {"filled_shells": {"Ag 4d": {"electrons_per_atom": 9.9, "centre_eV": -1.27, "lower_mark_eV": -2.9, "upper_mark_eV": -0.6}, "Bi 6s": {"electrons_per_atom": 1.8, "centre_eV": -8.67, "lower_mark_eV": -10.4, "upper_mark_eV": -1.7}, "Bi 6p": {"electrons_per_atom": 1.0, "centre_eV": -5.52, "lower_mark_eV": -6.6, "upper_mark_eV": -3.5}, "F 2p": {"electrons_per_atom": 5.7, "centre_eV": -3.96, "lower_mark_eV": -5.6, "upper_mark_eV": -3.0}}, "shares_within_0.3_eV_of_the_valence_band_top_percent": {"Ag 4d": 56, "F 2p": 34, "Bi 6s": 8, "Bi 6p": 1, "the rest": 1}, "shares_within_0.3_eV_of_the_conduction_band_bottom_percent": {"Bi 6p": 33, "F 2p": 8, "Bi 6s": 1, "the rest": 58}, "shares_of_the_highest_filled_state_percent": {"Ag 4d": 52, "F 2p": 38, "Bi 6s": 9, "the rest": 1}, "shares_of_the_lowest_empty_state_percent": {"Bi 6p": 33, "F 2p": 4, "the rest": 63}}, "ground_state": {"method": "r²SCAN", "program": "our DFT code", "energy_above_hull_meV_per_atom": 0, "magnetic_order": "none"}, "notes_on_the_results": {"notes": ["The rest of the states lies in shells that aren't named, such as most elements' outer s, or in no orbital, as between the atoms. At the conduction-band bottom it is so large that the named shells are a poor description. Most metals' empty p shells aren't projected on, so their neighbours' counts and shares take in part of that weight."]}, "run_times": {"this_property": ["Our DFT code, r²SCAN single point with density of states (10 atoms, 5×5×5 k-mesh, 10×10×10 k-mesh for the density of states): 7 s on 16 vCPUs (Intel Xeon)."]}}